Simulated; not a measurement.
{"series": "Adsorption of the hydrogen halides on hydroxylated β-Ga₂O₃(010), with 5.8 terminal OH and 5.8 bridging OH per nm², beyond DFT", "what_changes": "the halogen", "about": "These values are gathered from the members' own records, and the series may have further members that aren't given here. A pair of members is compared in the methods that have both. The methods disagree on it if two put it in opposite orders, each by more than any stated margin, and it's otherwise too close to tell if one is within that margin. Signs are counted likewise. A percentage is null where the mean size is within the margin. Agreement between methods doesn't show that they're right.", "quantities": [{"quantity": "adsorption energy, in eV", "methods_and_checks": ["Plane-wave PAW DFT, with one adsorbate in a periodic slab's cell. A learned potential proposed the poses, r²SCAN+rVV10 relaxed the best, and the other functionals took its lowest structure, which they relaxed again on metals and left as it was elsewhere, so another form may be lower in them. Each value is for the lowest structure found in which the adsorbate stays whole, counted from the clean slab and the free adsorbate, and is negative for binding. A member that reacted in every start, or in effect in its lowest structure, is missing. Reactions weren't searched for and no barrier was calculated, so a member with no remark on a lower product may be only metastable too. Members can also differ in their cell, as each one's coverage shows, and unlike surfaces in their slab's thickness and in how fully they're ended. The methods beyond DFT are single points on r²SCAN+rVV10's structures. The RPA takes the whole slab and PBEsol's orbitals, and rSE adds renormalised single excitations. A CCSD(T)-corrected value is RPA+rSE's on the slab, or failing that r²SCAN+rVV10's, plus CCSD(T)'s difference from it on a capped cluster."], "members": [{"member": "HF", "note": "0.7 per nm²; hydrogen-bonded; counted from a metastable form of the clean slab; the search also met a lower product of a reaction, at -1.23 eV in r²SCAN+rVV10; in r²SCAN+rVV10 its class is unchecked against measurements; in RPA+rSE its class is unchecked against measurements", "RPA+rSE": -0.73, "RPA": -0.63, "r²SCAN+rVV10": -0.86, "rev-vdW-DF2": -0.78, "RPBE-D3": -0.69, "HSE06-D3": -0.8, "ωB97M-V": -0.74}, {"member": "HCl", "note": "0.7 per nm²; hydrogen-bonded; counted from a metastable form of the clean slab; the search also met a lower product of a reaction, at -1.44 eV in r²SCAN+rVV10; in r²SCAN+rVV10 its class is unchecked against measurements; in RPA+rSE its class is unchecked against measurements", "RPA+rSE": -0.39, "RPA": -0.31, "r²SCAN+rVV10": -0.54, "rev-vdW-DF2": -0.48, "RPBE-D3": -0.48, "HSE06-D3": -0.53, "ωB97M-V": -0.41}], "agreement": {"margin": 0.05, "all methods": {"on_each_member's_sign": {"agree": 2, "disagree": 0}, "on_each_pair's_order": {"agree": 1, "disagree": 0}}, "RPA against RPA+rSE": {"on_each_member's_sign": {"agree": 2, "disagree": 0}, "on_each_pair's_order": {"agree": 1, "disagree": 0}, "mean_difference": 0.09, "mean_absolute_difference_as_percent_of_the_mean_size": 16.1, "mean_absolute_difference_in_changes_between_members_as_percent_of_their_mean_size": 5.9}, "r²SCAN+rVV10 against RPA+rSE": {"on_each_member's_sign": {"agree": 2, "disagree": 0}, "on_each_pair's_order": {"agree": 1, "disagree": 0}, "mean_difference": -0.14, "mean_absolute_difference_as_percent_of_the_mean_size": 25.0, "mean_absolute_difference_in_changes_between_members_as_percent_of_their_mean_size": 5.9}, "rev-vdW-DF2 against RPA+rSE": {"on_each_member's_sign": {"agree": 2, "disagree": 0}, "on_each_pair's_order": {"agree": 1, "disagree": 0}, "mean_difference": -0.07, "mean_absolute_difference_as_percent_of_the_mean_size": 12.5, "mean_absolute_difference_in_changes_between_members_as_percent_of_their_mean_size": 11.8}, "RPBE-D3 against RPA+rSE": {"on_each_member's_sign": {"agree": 2, "disagree": 0}, "on_each_pair's_order": {"agree": 1, "disagree": 0}, "mean_difference": -0.025, "mean_absolute_difference_as_percent_of_the_mean_size": 11.6, "mean_absolute_difference_in_changes_between_members_as_percent_of_their_mean_size": 38.2}, "HSE06-D3 against RPA+rSE": {"on_each_member's_sign": {"agree": 2, "disagree": 0}, "on_each_pair's_order": {"agree": 1, "disagree": 0}, "mean_difference": -0.105, "mean_absolute_difference_as_percent_of_the_mean_size": 18.8, "mean_absolute_difference_in_changes_between_members_as_percent_of_their_mean_size": 20.6}, "ωB97M-V against RPA+rSE": {"on_each_member's_sign": {"agree": 2, "disagree": 0}, "on_each_pair's_order": {"agree": 1, "disagree": 0}, "mean_difference": -0.015, "mean_absolute_difference_as_percent_of_the_mean_size": 2.7, "mean_absolute_difference_in_changes_between_members_as_percent_of_their_mean_size": 2.9}}}]}